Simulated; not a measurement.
{"property": "ideal shear strength", "host": "Cu2O", "host_structure": "cuprite", "load": "shear on (0 0 1) along [0 1 0]", "series": ["Ideal strengths of cuprite Cu2O", "The ideal strength of cuprite crystals in shear on (0 0 1) along [0 1 0]"], "definition": "The crystal's (0 0 1) planes, whose normal is z, are sheared evenly towards [0 1 0], which is x, with its atoms and the other five stresses relaxed. The ideal strength is the first peak of the true stress against the engineering strain, along a path that keeps the cell's periodicity and the symmetry that the load leaves. It is an upper bound for a crystal with no defects, and real ones usually fail far below it.", "method": "r²SCAN, PBEsol and RPBE each relaxed the crystal and followed its own path, in VASP 6.6.1 (a patched build), in a cell of 6 atoms with 256 k-points and Gaussian smearing of 0.07 eV. All values are from plane waves to 600 eV and the PAW datasets Cu_GW and O_GW_new. Stresses were corrected for the basis's Pulay stress. An optimiser of ours relaxed whatever the load's symmetry leaves free, until what was left should change the stress by about 1% or 0.02 GPa, though a point, even the peak, can be some 6% high where the crystal is about to give way. The highest point was then nudged, within that symmetry, and relaxed again more tightly. A fall of under 2% or 0.03 GPa isn't counted as a peak. The peak is the highest calculated point, so its strain can be off by half a step, and its stress can be about 2% low. HSE06 is a single point at r²SCAN's peak, on 54 k-points. Its stress is the slope of its energy along that path, with r²SCAN's change to the finer mesh added, so it only estimates its own peak. The runs had no spin, and at the highest stress a start from parallel moments found no lower state. r²SCAN's path was tested near its highest stress, and further back if it was unstable there. The test took the phonons by finite displacements (Phonopy), at the 4 wavevectors of a supercell of 24 atoms with 24 k-points, and long waves in every direction from the elastic constants under that stress. It misses instabilities at other wavevectors, and any that has healed by that strain. Wavevectors are in the conventional cell's reciprocal vectors. Gaps are those on the k-mesh. There is no spin–orbit coupling, zero-point motion or temperature.", "known_errors": "On the cases calculated so far, the main method missed its check against published measurements, most of them taken from abstracts or at second hand: a crystal's lowest limit in shear differed from the stress at an indenter's first pop-in by 38% (1.9 GPa) at the median of 22 crystals, and was the higher in 12, and the order was right in 83% of the pairs whose measurements differ by over 30%. In a sample of cases, a finer k-mesh with less smearing moved most peaks by under 1%, but several metals' by up to 7%. Where a curve pauses, the mesh can also decide whether that pause counts as the first peak, and so change the value severalfold. Single points in a second code, our DFT code, on the same structures gave most peak stresses within 2%, and all over 1 GPa within 6%. Where PBEsol's peak was estimated in the same way as HSE06's, as a test, it missed that functional's own by 1% at the median, but by over 10% in a few cases.", "doubts": ["Some of these results are doubtful; see the notes after them."], "peak_stress_GPa": {"r2SCAN": 6.41, "PBEsol": 6.13, "RPBE": 6.23, "HSE06": 7.16}, "agreement": "The methods span 1.03 GPa, or 16% of their mean size.", "strain_at_the_peak_percent": {"r2SCAN": 42.0, "PBEsol": 40.0, "RPBE": 38.5}, "how_the_path_ends": {"r2SCAN, PBEsol and RPBE": "The stress passes through a smooth peak."}, "earlier_instability": "In r²SCAN no tested phonon or long wave is clearly unstable at a strain of 38.5%, where the stress is 99% of its highest.", "peak_stress_over_modulus_under_this_load_r2SCAN": 0.876, "unstrained_crystal": {"space_group": "Pn-3m (224)", "conventional_cell_to_which_the_indices_refer": {"r2SCAN": {"a_ang": 4.247}, "PBEsol": {"a_ang": 4.222}, "RPBE": {"a_ang": 4.351}}, "modulus_under_this_load_from_the_elastic_constants_r2SCAN_GPa": 7.3, "the_same_from_a_parabola_through_the_path's_first_three_points_r2SCAN_GPa": 8.3, "structure_r2SCAN": {"cell_ang": [[0.0, -4.247, 0.0], [4.247, 0.0, 0.0], [0.0, 0.0, 4.247]], "atoms_ang": ["Cu 1.062 -1.062 1.062", "Cu 3.185 -3.185 1.062", "Cu 1.062 -3.185 3.185", "Cu 3.185 -1.062 3.185", "O 0.000 0.000 0.000", "O 2.124 -2.124 2.124"]}}, "path_r2SCAN": {"columns": ["strain_percent", "stress_GPa", "energy_meV_per_atom", "volume_change_percent", "strain_along_z_percent", "the_Cu–O_bond_that_stretches_most_ang", "gap_eV"], "rows": ["0.0 | 0.0 | 0.0 | 0.0 | 0.0 | 1.839 | 0.79", "1.4 | 0.11 | 0.1 | 0.0 | 0.0 | 1.84 | 0.78", "3.5 | 0.26 | 0.3 | -0.1 | 0.0 | 1.841 | 0.76", "7.0 | 0.5 | 1.4 | -0.2 | 0.0 | 1.844 | 0.72", "10.5 | 0.85 | 3.3 | -0.6 | 0.1 | 1.847 | 0.68", "14.0 | 1.35 | 6.4 | -1.0 | 0.4 | 1.852 | 0.62", "17.5 | 2.01 | 11.1 | -1.5 | 1.0 | 1.857 | 0.57", "21.0 | 2.85 | 18.1 | -2.0 | 1.8 | 1.864 | 0.51", "24.5 | 3.83 | 28.3 | -2.7 | 3.3 | 1.873 | 0.44", "28.0 | 4.74 | 41.9 | -3.4 | 5.4 | 1.884 | 0.37", "31.5 | 5.59 | 59.2 | -4.3 | 7.8 | 1.898 | 0.28", "35.0 | 6.12 | 79.2 | -5.3 | 10.6 | 1.914 | 0.18", "38.5 | 6.36 | 100.8 | -6.5 | 13.0 | 1.933 | 0.1", "42.0 | 6.41 | 121.6 | -7.5 | 15.1 | 1.954 | 0.14", "45.5 | 6.27 | 140.8 | -8.3 | 16.7 | 1.977 | 0.0"]}, "tests_of_stability_r2SCAN": {"columns": ["strain_percent", "lowest_phonon", "stiffness_of_the_softest_long_wave_GPa"], "rows": ["38.5 | 1.07 THz at q = (0, 0.5, 0.5) | 1.1"]}, "path_PBEsol_strain_percent_and_stress_GPa": "0.0 0.0; 1.4 0.06; 3.5 0.17; 7.0 0.37; 10.5 0.68; 14.0 1.13; 17.5 1.77; 21.0 2.6; 24.5 3.58; 28.0 4.59; 31.5 5.37; 35.0 5.88; 38.5 6.11; 40.0 6.13; 42.0 6.09; 45.5 5.77", "path_RPBE_strain_percent_and_stress_GPa": "0.0 0.0; 1.4 0.13; 3.5 0.33; 7.0 0.69; 10.5 1.11; 14.0 1.65; 17.5 2.31; 21.0 3.08; 24.5 3.95; 28.0 4.82; 31.5 5.52; 35.0 6.01; 38.5 6.23; 42.0 6.17; 45.5 5.83", "at_the_highest_stress_r2SCAN": {"space_group": "P2/c (13)", "stresses_xx_yy_zz_yz_xz_xy_GPa_tension_positive": [-0.03, -0.03, -0.03, 0.0, 6.41, 0.0], "bonds_in_the_cell_with_their_lengths_unstrained_and_here_ang": ["4 Cu–O: 1.84 to 1.95", "4 Cu–O: 1.84 to 1.86"], "structure": {"cell_ang": [[0.0, -4.345, 0.0], [3.336, 0.0, 0.0], [1.784, 0.0, 4.888]], "atoms_ang": ["Cu 1.280 -1.086 1.222", "Cu 2.948 -3.259 1.222", "Cu 2.172 -3.259 3.666", "Cu 3.840 -1.086 3.666", "O 0.000 -0.257 0.000", "O 2.560 -1.915 2.444"]}}, "gaps_there_on_HSE06's_mesh_eV": {"HSE06": 0.59, "r2SCAN": 0.26}, "notes_on_the_results": {"doubts": ["The peak is far out, so a distortion that the path forbids may well set in much earlier."]}, "run_times": ["r²SCAN relaxation of the crystal, in VASP (6 atoms): 124 s on 16 vCPUs (AMD EPYC).", "r²SCAN relaxations along the path, in VASP, 2 runs (6 atoms): 671 to 1,220 s each on 16 vCPUs (AMD EPYC).", "r²SCAN single point at the peak, and a trial of moments, in VASP (6 atoms): 187 s on 16 vCPUs (AMD EPYC).", "HSE06 single point at the peak, in VASP (6 atoms): 467 s on 32 vCPUs (AMD EPYC).", "r²SCAN single point at the peak, in VASP (6 atoms): 29 s on 16 vCPUs (AMD EPYC).", "r²SCAN phonons and stiffness of the unstrained crystal, in VASP (24 atoms): 298 s on 32 vCPUs (Intel Xeon).", "r²SCAN phonons and stiffness of the strained crystal, in VASP (24 atoms): 1,611 s on 32 vCPUs (Intel Xeon).", "PBEsol relaxation of the crystal, in VASP (6 atoms): 32 s on 16 vCPUs (Intel Xeon).", "PBEsol relaxations along the path, in VASP (6 atoms): 831 s on 16 vCPUs (AMD EPYC).", "RPBE relaxation of the crystal, in VASP (6 atoms): 29 s on 16 vCPUs (Intel Xeon).", "RPBE relaxations along the path, in VASP (6 atoms): 635 s on 16 vCPUs (AMD EPYC)."]}